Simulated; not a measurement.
{"material": "Pm-3m TmAu(110) on P-4m2 AlInAs₂(100) [zincblende (110)]", "family": "metals on semiconductors and insulators", "design": {"substrate": "AlInAs2", "film": "TmAu", "fit": 1}, "method": "One abrupt interface between two stoichiometric slabs in vacuum, at 0 K, with the film strained to the substrate. Indices are on the axes of each space group's standard setting. Each crystal was relaxed beforehand in r²SCAN+rVV10 in VASP. The learned potential PET-MAD ranked its faces and endings, and with D3 chose the arrangement, and but for magnetic metals and some other magnets set the film's thinning and inner displacements and each slab's far face, which DFT holds as they are. r²SCAN+rVV10 in our DFT code (PAW, 480 eV, dipole correction) relaxed up to 6 Å on each side of the interface, and the same atoms of each slab alone, for up to three pairs of endings. The values are those of the pair with the highest work of separation less the cost of its two cuts, which is the potential's less what the bare slabs gain in DFT. Band edges are those of the unstrained bulk crystals in HSE06, plus any spin–orbit shift from r²SCAN in VASP, lined up by the atoms' potentials in each slab's middle, and followed to the interface along any field there.", "check_against_measurements": {"summary": "The barriers were compared with published measurements on 249 pairs, whatever face was measured and with a pair's two barriers related by its measured gap, and were 0.45 eV off for electrons and 0.53 for holes (root mean square), with the largest misses on wide gaps. Their differences between two substrates under one metal beat predicting none, though for electrons only narrowly without the gaps of over 5 eV, but those between two metals on one substrate didn't: they were 0.44 eV off against 0.38, though 70% of those measured at 0.2 eV or more had the right sign. The works were compared with those of 62 pairs, mostly from liquid drops on ceramics or glass and then raised by 28% (the median by which the solid metals' calculated surface energies exceed their liquids' measured surface tensions), and were 0.76 J/m² too high on average, most of all on nitrides, SiC and diamond, and their differences were worse than predicting none (1.04 against 0.54 J/m²). The dipole is unchecked. Where two metals' barriers were calculated to differ by 0.65 eV or more, the measured difference was typically a third of that, so a ranking of metals is the calculation's, and may not hold in real contacts. The 25 electron barriers that were calculated at 0.6 eV or less, with 1.5 eV or more for holes, were 0.5 eV too low on average. About a fifth of the library was added after this comparison: most of its magnets, ordered alloys and semimetals, every crystal of over 24 atoms, and those with Pr, Nd or a noble gas. Eleven electron barriers with those metals, seven of them Cr's, were then 0.77 eV off, or 0.43 without Cr on BN, which was 2.2 eV too low. Three more were stopped unfinished.", "properties": {"electron barrier": {"bar": "missed, with an error in a change of substrate of 0.63 eV, against a bar of 0.40 and 1.31 for predicting no change", "least_change_taken_as_resolved": "0.65 eV"}, "hole barrier": {"bar": "missed, with an error in a change of substrate of 0.80 eV, against a bar of 0.40 and 1.71 for predicting no change", "least_change_taken_as_resolved": "0.8 eV"}}, "failed": {"a barrier's change between two metals on one substrate": "an error of 0.44 eV, against a bar of 0.40 and 0.38 for predicting no change", "work of separation": "an error in a change of 1.04 J/m², against a bar of 0.45 and 0.54 for predicting no change"}}, "known_limit": "Against measurements of liquid metals on crystals with a gap, this method's works of separation did worse than predicting no change. They are those of ideal, clean faces, and can be many times the measured ones, above all on diamond, SiC and nitrides. Where our DFT code holds a lanthanide's 4f shell in the core, it uses pslibrary's PAW files with an added f projector. That projector was set by agreement with VASP, so a repeat in VASP isn't wholly independent.", "warnings": ["Under this face, AlInAs₂'s ordered cell has planes with unlike shares of In and Al, where a random alloy's are alike. So its bare levels and the values belong to this ordering and ending, and needn't be the alloy's.", "The 4f electrons of Tm are held in the core, as for a trivalent atom, by pslibrary's PAW files with an added f projector that was set by agreement with VASP.", "AlInAs₂ is a small ordered cell, which stands for a crystal whose mixed atoms are usually disordered. Its gap and band edges may differ from a random one's by a few tenths of an eV.", "Nothing tests how far the two crystals would react in time, or whether this interface could be grown. Other faces, endings or oxygen contents can give very different values."], "substrate": {"formula": "AlInAs2", "space_group": "P-4m2", "lattice_lengths_A": [4.14, 4.14, 5.898], "face": "(100)", "cells_in_the_ending": 1, "outer_planes_before_relaxing": "InAs, AlAs at 2.1 Å", "on_the_relaxed_bare_face": "each element's outermost atom lies at a depth of 0.0 Å for As, 0.7 Å for In and 2.2 Å for Al", "hse06_gap_eV": 1.4, "r2scan_rvv10_gap_without_spin_orbit_coupling_eV": 1.22, "spin_orbit_coupling_included": true, "bare_ionisation_energy_eV": 5.33, "bare_electron_affinity_eV": 3.93}, "film": {"formula": "TmAu", "space_group": "Pm-3m", "lattice_lengths_A": [3.51, 3.51, 3.51], "face": "(110)", "cells_in_the_ending": 1, "outer_planes_before_relaxing": "TmAu, TmAu at 2.5 Å", "on_the_relaxed_bare_face": "each element's outermost atom lies at a depth of 0.0 Å for Tm and 0.2 Å for Au", "note": "The lattice lengths are the unstrained crystal's, and the bare levels the strained film's.", "bare_work_function_eV": 3.48}, "fit": "4 cells of TmAu(110) on 3 of AlInAs₂(100), with [001] along [011], in 73.3 Å² and 112 atoms; the film is strained by +2.9% and +2.1% in the plane and −2.5% along its normal", "values": {"electron_barrier_eV": 0.53, "hole_barrier_eV": 0.87, "work_of_separation_J_per_m2": 1.62, "shortest_distance_across_A": 2.72, "interface_dipole_eV": -0.98}, "standard_errors": {}, "definitions": {"electron_barrier_eV": "The substrate's conduction edge less the Fermi level.", "hole_barrier_eV": "The Fermi level less the substrate's valence edge.", "work_of_separation_J_per_m2": "The energy to part the interface into two relaxed slabs, with the film still strained.", "shortest_distance_across_A": "The shortest distance between an atom of the substrate and one of the film.", "interface_dipole_eV": "How far joining raises the film's levels against the substrate's, from where a common vacuum level puts them."}, "search": ["the learned potential PET-MAD, with D3's dispersion, relaxed 32 placings of 2 pairs of endings, and has a work of separation of 1.66 J/m² for this one", "AlInAs₂ ends, before relaxing and in one cell of its face, in InAs, AlAs at 2.1 Å", "TmAu ends, before relaxing and in one cell of its face, in TmAu, TmAu at 2.5 Å", "AlInAs₂'s indices are on its ordered cell's axes, and its (100) is the (110) face of its parent zincblende", "the potential has no spin, and was given Y in place of Tm"], "other_endings": ["in the same DFT with AlInAs₂ ending in AlAs, InAs at 2.1 Å, which ranks 0.06 J/m² behind: electron barrier 0.44 eV, hole barrier 0.96 eV, dipole −1.00 eV and work of separation 1.56 J/m², with a bare ionisation energy of 5.44 eV for AlInAs₂ and Au–Al nearest across (its joined cell's furthest atom, of Al, moved 0.45 Å)"], "bonding": "shortest distance across 2.72 Å (Tm–As, the film's atom first); contacts within 1.17 times their covalent radii and 0.7 Å of both atoms' shortest: Tm–As 8.2 per nm² at 2.72–3.25 Å, Au–In 5.5 per nm² at 2.86–3.08 Å, Tm–In 6.8 per nm² at 2.91–3.40 Å, Au–As 2.7 per nm² at 2.97–2.98 Å", "structure": {"cell_A": [[4.14, 5.898, 0.0], [-8.28, 5.898, 0.0], [0.0, 0.0, 50.4]], "symbols": "Al As In As Al As In As Al As In As Al As In As Al As In As Al As In As Al As In As Al As In As Al As In As Al As In As Al As In As Al As In As Al As In As Al As In As Al As In As Al As In As Al As In As Al As In As Tm Au Tm Au Tm Au Tm Au Tm Au Tm Au Tm Au Tm Au Tm Au Tm Au Tm Au Tm Au Tm Au Tm Au Tm Au Tm Au Tm Au Tm Au Tm Au Tm Au", "substrate_atoms": 72, "positions_from_the_learned_potential_A": [[-2.07, 8.45, 8.17], [-4.14, 7.37, 7.42], [-4.14, 5.93, 9.66], [-2.07, 10.22, 9.83], [-2.07, 8.83, 11.88], [-4.14, 7.47, 11.82], [-4.14, 5.9, 13.92], [-2.07, 10.2, 13.92], [-2.07, 8.85, 15.99], [-4.14, 7.5, 15.99], [-4.14, 5.9, 18.06], [-2.07, 10.2, 18.06], [-2.07, 8.85, 20.13], [-4.14, 7.5, 20.13], [-4.14, 5.9, 22.2], [-2.07, 10.2, 22.2], [-2.07, 8.85, 24.27], [-4.14, 7.5, 24.27], [-4.1, 5.86, 26.29], [-2.06, 10.24, 26.31], [-1.99, 8.9, 28.35], [-4.12, 7.64, 28.22], [-4.27, 6.44, 30.46], [-1.82, 10.08, 30.49], [-6.21, 8.45, 8.17], [-0.0, 1.47, 7.42], [0.0, 0.03, 9.66], [2.07, 4.32, 9.83], [-6.21, 8.83, 11.88], [-0.0, 1.58, 11.82], [0.0, 0.0, 13.92], [2.07, 4.3, 13.92], [2.07, 2.95, 15.99], [0.0, 1.6, 15.99], [0.0, 0.0, 18.06], [2.07, 4.3, 18.06], [2.07, 2.95, 20.13], [0.0, 1.6, 20.13], [0.0, 0.0, 22.2], [2.07, 4.3, 22.2], [2.07, 2.95, 24.27], [0.0, 1.6, 24.27], [4.11, 5.91, 26.36], [2.03, 4.32, 26.3], [1.99, 2.93, 28.29], [-0.03, 1.52, 28.54], [-4.06, 11.54, 30.58], [1.93, 4.02, 30.45], [-2.07, 2.56, 8.17], [-0.0, 7.37, 7.42], [0.0, 5.93, 9.66], [-2.07, 4.32, 9.83], [-2.07, 2.93, 11.88], [-0.0, 7.47, 11.82], [-0.0, 5.9, 13.92], [-2.07, 4.3, 13.92], [-2.07, 2.95, 15.99], [0.0, 7.5, 15.99], [-0.0, 5.9, 18.06], [-2.07, 4.3, 18.06], [-2.07, 2.95, 20.13], [0.0, 7.5, 20.13], [-0.0, 5.9, 22.2], [-2.07, 4.3, 22.2], [-2.07, 2.95, 24.27], [0.0, 7.5, 24.27], [-0.02, 5.92, 26.35], [-2.04, 4.26, 26.38], [-2.07, 2.97, 28.5], [0.02, 7.48, 28.47], [0.03, 6.03, 30.67], [-2.15, 4.3, 30.59], [2.15, 5.05, 42.98], [-3.02, 10.95, 42.73], [-4.06, 9.47, 40.4], [3.19, 6.52, 40.54], [2.16, 5.05, 37.9], [-3.02, 10.94, 37.9], [-4.14, 9.42, 35.42], [-0.91, 0.69, 35.41], [2.23, 5.06, 32.98], [-7.2, 5.19, 33.18], [-1.99, 8.0, 42.98], [1.12, 8.0, 42.73], [0.08, 6.52, 40.4], [-0.95, 9.47, 40.54], [-1.98, 8.0, 37.9], [1.12, 8.0, 37.9], [0.09, 6.48, 35.5], [-1.14, 9.22, 35.21], [-2.24, 8.02, 32.63], [0.94, 7.77, 33.07], [0.08, 2.1, 42.98], [-5.09, 8.0, 42.73], [-6.13, 6.52, 40.4], [1.12, 3.57, 40.54], [0.09, 2.1, 37.9], [-5.09, 8.0, 37.9], [-6.11, 6.46, 35.45], [0.91, 3.25, 35.01], [-0.27, 2.48, 32.24], [-5.21, 7.78, 33.07], [-4.06, 5.05, 42.98], [-0.95, 5.05, 42.73], [-1.99, 3.57, 40.4], [-3.02, 6.52, 40.54], [-4.05, 5.05, 37.9], [-0.95, 5.05, 37.9], [-2.03, 3.51, 35.4], [-2.96, 6.54, 35.3], [-4.02, 4.76, 32.85], [-1.0, 5.25, 33.25]], "relaxed_positions_A": [[-2.07, 8.45, 8.17], [-4.14, 7.37, 7.42], [-4.14, 5.93, 9.66], [-2.07, 10.22, 9.83], [-2.07, 8.83, 11.88], [-4.14, 7.47, 11.82], [-4.14, 5.9, 13.92], [-2.07, 10.2, 13.92], [-2.07, 8.85, 15.99], [-4.14, 7.5, 15.99], [-4.14, 5.9, 18.06], [-2.07, 10.2, 18.06], [-2.07, 8.85, 20.13], [-4.14, 7.5, 20.13], [-4.14, 5.9, 22.2], [-2.07, 10.2, 22.2], [-2.07, 8.85, 24.27], [-4.14, 7.5, 24.27], [-4.11, 5.88, 26.31], [-2.06, 10.23, 26.32], [-1.99, 8.92, 28.4], [-4.13, 7.66, 28.23], [-4.22, 6.43, 30.46], [-1.82, 10.11, 30.55], [-6.21, 8.45, 8.17], [-0.0, 1.47, 7.42], [0.0, 0.03, 9.66], [2.07, 4.32, 9.83], [-6.21, 8.83, 11.88], [-0.0, 1.58, 11.82], [0.0, 0.0, 13.92], [2.07, 4.3, 13.92], [2.07, 2.95, 15.99], [0.0, 1.6, 15.99], [0.0, 0.0, 18.06], [2.07, 4.3, 18.06], [2.07, 2.95, 20.13], [0.0, 1.6, 20.13], [0.0, 0.0, 22.2], [2.07, 4.3, 22.2], [2.07, 2.95, 24.27], [0.0, 1.6, 24.27], [4.12, 5.91, 26.36], [2.04, 4.32, 26.31], [1.99, 2.95, 28.34], [-0.03, 1.53, 28.51], [-4.06, 11.63, 30.65], [1.95, 4.06, 30.5], [-2.07, 2.56, 8.17], [-0.0, 7.37, 7.42], [0.0, 5.93, 9.66], [-2.07, 4.32, 9.83], [-2.07, 2.93, 11.88], [-0.0, 7.47, 11.82], [0.0, 5.9, 13.92], [-2.07, 4.3, 13.92], [-2.07, 2.95, 15.99], [0.0, 7.5, 15.99], [0.0, 5.9, 18.06], [-2.07, 4.3, 18.06], [-2.07, 2.95, 20.13], [0.0, 7.5, 20.13], [0.0, 5.9, 22.2], [-2.07, 4.3, 22.2], [-2.07, 2.95, 24.27], [0.0, 7.5, 24.27], [-0.01, 5.92, 26.36], [-2.05, 4.27, 26.36], [-2.05, 2.98, 28.49], [0.02, 7.49, 28.47], [0.07, 6.04, 30.67], [-2.12, 4.28, 30.6], [2.1, 5.02, 42.74], [-3.07, 10.92, 42.49], [-4.11, 9.44, 40.16], [3.14, 6.49, 40.3], [2.11, 5.02, 37.66], [-3.07, 10.92, 37.66], [-4.15, 9.37, 35.37], [-1.05, 0.72, 35.39], [2.25, 5.06, 33.02], [-7.2, 4.85, 33.18], [-2.04, 7.97, 42.74], [1.07, 7.97, 42.49], [0.03, 6.49, 40.16], [-1.0, 9.44, 40.3], [-2.03, 7.97, 37.66], [1.07, 7.97, 37.66], [0.04, 6.51, 35.38], [-1.07, 9.29, 35.18], [-2.2, 8.0, 32.7], [0.95, 7.78, 32.99], [0.03, 2.07, 42.74], [-5.14, 7.97, 42.49], [-6.18, 6.49, 40.16], [1.07, 3.54, 40.3], [0.04, 2.07, 37.66], [-5.14, 7.97, 37.66], [-6.21, 6.47, 35.27], [0.91, 3.25, 34.93], [-0.34, 2.57, 32.27], [-5.07, 7.9, 33.03], [-4.11, 5.02, 42.74], [-1.0, 5.02, 42.49], [-2.04, 3.55, 40.16], [-3.07, 6.49, 40.3], [-4.1, 5.02, 37.66], [-1.0, 5.02, 37.66], [-2.03, 3.52, 35.31], [-3.03, 6.51, 35.25], [-4.0, 4.77, 32.85], [-1.03, 5.27, 33.2]], "largest_force_eV_per_A": 0.071}, "run_times": ["structure search with the learned potential PET-MAD and D3 (112 atoms): 184 s on 16 vCPUs (AMD EPYC).", "r²SCAN+rVV10 potentials and edges of a bulk crystal in our DFT code (4 atoms): 4 s on 16 vCPUs (AMD EPYC).", "HSE06 band edges of a bulk crystal in our DFT code (4 atoms): 7 s on 16 vCPUs (AMD EPYC).", "r²SCAN+rVV10 relaxation of a slab in our DFT code, 5 runs (40 to 112 atoms): 28 to 359 s each on 16 vCPUs (AMD EPYC).", "r²SCAN+rVV10 single point of a slab in our DFT code, 5 runs (40 to 112 atoms): 44 to 817 s each on 16 vCPUs (AMD EPYC, Intel Xeon)."]}